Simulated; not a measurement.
{"series": "Selective deposition: Hf(NMe₂)₄ [tetrakis(dimethylamido)hafnium] on a layer of each inhibitor on bare WC(0001), ending in W", "what_changes": "the inhibitor", "about": "These values are gathered from the members' own records, and the series may have further members that aren't given here. A pair of members is compared in the methods that have both. The methods disagree on it if two put it in opposite orders, each by more than any stated margin, and it's otherwise too close to tell if one is within that margin. Signs are counted likewise. A percentage is null where the mean size is within the margin. Agreement between methods doesn't show that they're right.", "quantities": [{"quantity": "the whole precursor's adsorption energy on the full layer, in eV", "methods_and_checks": ["Plane-wave PAW DFT on slabs in the DFT code. Learned potentials proposed the structures, r²SCAN+rVV10 converged them, and any other method is a single point on those. Energies have no zero-point terms. Each member has the fastest of its searched reactions, by transition-state theory at 250 °C and 10 Pa, so the sort can change along the series. A product can fall back until its by-product leaves, or until a further step uses it up, which is assumed to take a second. An H atom that splits off an arriving molecule on a metal is assumed not to return. The layer is one packing in a small periodic cell, on an ideal slab, and a missing molecule repeats in every cell. A real layer has a range of gaps, and boundaries and dirt, and can spread aside to make room. A co-reactant can also change it, as by hydrolysing a silane's remaining ligands. So these numbers don't say whether a real film grows. No barrier in a layer has been checked against a measurement. Forty cases on layers were searched again, from another seed and with twice the effort. In r²SCAN+rVV10, 76 bound states moved by 0.06 eV on average (5% of the binding), and three were lower by 0.2 to 0.9 eV. 126 reactions' tops moved by 0.15 eV (13% of their mean distance from the gas's level): 12 were lower by 0.2 to 1.3 eV, and 14 higher by 0.2 to 1.0. So the fastest rate at 250 °C moved over a hundredfold on 17 of 75 faces. Both searches share their potentials and their rules for sites, and can miss the same path. These are calculated steps on ideal slabs, and no forecast of whether or where a film grows, even where the methods agree. A rule that we built on such steps called 22 of 50 published cases of selective deposition rightly (44%), where always saying “no selectivity” gets 25."], "members": [{"member": "SiMe₃(NMe₂) [(dimethylamino)trimethylsilane]", "r²SCAN+rVV10": -1.02, "rev-vdW-DF2": -0.88, "optB88-vdW": -1.22}, {"member": "aniline", "r²SCAN+rVV10": -1.03, "rev-vdW-DF2": -0.86, "optB88-vdW": -1.23}], "agreement": {"margin": 0.1, "all methods": {"on_each_member's_sign": {"agree": 2, "disagree": 0}, "on_each_pair's_order": {"agree": 0, "disagree": 0, "too_close_to_tell": 1}}, "rev-vdW-DF2 against r²SCAN+rVV10": {"on_each_member's_sign": {"agree": 2, "disagree": 0}, "on_each_pair's_order": {"agree": 0, "disagree": 0, "too_close_to_tell": 1}, "mean_difference": 0.155, "mean_absolute_difference_as_percent_of_the_mean_size": 15.1, "mean_absolute_difference_in_changes_between_members_as_percent_of_their_mean_size": null}, "optB88-vdW against r²SCAN+rVV10": {"on_each_member's_sign": {"agree": 2, "disagree": 0}, "on_each_pair's_order": {"agree": 0, "disagree": 0, "too_close_to_tell": 1}, "mean_difference": -0.2, "mean_absolute_difference_as_percent_of_the_mean_size": 19.5, "mean_absolute_difference_in_changes_between_members_as_percent_of_their_mean_size": null}}}, {"quantity": "the energy of the fastest reaction's top on the full layer, from the reactants, in eV", "methods_and_checks": ["Plane-wave PAW DFT on slabs in the DFT code. Learned potentials proposed the structures, r²SCAN+rVV10 converged them, and any other method is a single point on those. Energies have no zero-point terms. Each member has the fastest of its searched reactions, by transition-state theory at 250 °C and 10 Pa, so the sort can change along the series. A product can fall back until its by-product leaves, or until a further step uses it up, which is assumed to take a second. An H atom that splits off an arriving molecule on a metal is assumed not to return. The layer is one packing in a small periodic cell, on an ideal slab, and a missing molecule repeats in every cell. A real layer has a range of gaps, and boundaries and dirt, and can spread aside to make room. A co-reactant can also change it, as by hydrolysing a silane's remaining ligands. So these numbers don't say whether a real film grows. No barrier in a layer has been checked against a measurement. Forty cases on layers were searched again, from another seed and with twice the effort. In r²SCAN+rVV10, 76 bound states moved by 0.06 eV on average (5% of the binding), and three were lower by 0.2 to 0.9 eV. 126 reactions' tops moved by 0.15 eV (13% of their mean distance from the gas's level): 12 were lower by 0.2 to 1.3 eV, and 14 higher by 0.2 to 1.0. So the fastest rate at 250 °C moved over a hundredfold on 17 of 75 faces. Both searches share their potentials and their rules for sites, and can miss the same path. These are calculated steps on ideal slabs, and no forecast of whether or where a film grows, even where the methods agree. A rule that we built on such steps called 22 of 50 published cases of selective deposition rightly (44%), where always saying “no selectivity” gets 25."], "members": [{"member": "SiMe₃(NMe₂) [(dimethylamino)trimethylsilane]", "note": "Hf(NMe₂)₄ → C₈H₂₃HfN₄* + H*, by C–H scission, where the product has changes beyond this equation (1 more C–H bond parted). Its top is a constrained structure, and no saddle. Somewhere on its path other bonds changed too, or an inhibitor was pushed up.", "r²SCAN+rVV10": -0.32, "rev-vdW-DF2": -0.2, "optB88-vdW": -0.44}, {"member": "aniline", "note": "[C₆H₅N]H* + Hf(NMe₂)₄ → [C₆H₅N]Hf(NMe₂)₃* + HNMe₂, where the inhibitor's group is in square brackets.", "r²SCAN+rVV10": -0.71, "rev-vdW-DF2": -0.49, "optB88-vdW": -0.85}], "agreement": {"margin": 0.1, "all methods": {"on_each_member's_sign": {"agree": 2, "disagree": 0}, "on_each_pair's_order": {"agree": 1, "disagree": 0}}, "rev-vdW-DF2 against r²SCAN+rVV10": {"on_each_member's_sign": {"agree": 2, "disagree": 0}, "on_each_pair's_order": {"agree": 1, "disagree": 0}, "mean_difference": 0.17, "mean_absolute_difference_as_percent_of_the_mean_size": 33.0, "mean_absolute_difference_in_changes_between_members_as_percent_of_their_mean_size": 25.6}, "optB88-vdW against r²SCAN+rVV10": {"on_each_member's_sign": {"agree": 2, "disagree": 0}, "on_each_pair's_order": {"agree": 1, "disagree": 0}, "mean_difference": -0.13, "mean_absolute_difference_as_percent_of_the_mean_size": 25.2, "mean_absolute_difference_in_changes_between_members_as_percent_of_their_mean_size": 5.1}}}]}